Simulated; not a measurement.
{"series": "Slip in C54 TiGe2", "what_changes": "the fault or slip", "about": "These values are gathered from the members' own records, and the series may have further members that aren't given here. A pair of members is compared in the methods that have both. The methods disagree on it if two put it in opposite orders, each by more than any stated margin, and it's otherwise too close to tell if one is within that margin. Signs are counted likewise. A percentage is null where the mean size is within the margin. Agreement between methods doesn't show that they're right.", "quantities": [{"quantity": "the highest energy on the straight path, in mJ/m²", "methods_and_checks": ["r²SCAN relaxed a member in our DFT code, with plane waves and PAW, and any other functional is a single point on that structure, scaled to its own volume but for HSE06 and TASK. The energy of slip hasn't been checked against measurements."], "members": [{"member": "slip by 1/2[0 1 -1] on (0 1 1)", "r2SCAN": 1361.0, "PBEsol": 1430.0, "RPBE": 1163.0, "LDA": 1493.0, "r2SCAN in VASP": 1357.0}, {"member": "slip by 1/2[1 -1 0] on (0 0 1)", "r2SCAN": 1189.0, "PBEsol": 1210.0, "RPBE": 1023.0, "LDA": 1266.0}, {"member": "slip by [0 1 0] on (0 0 1)", "r2SCAN": 1602.0, "PBEsol": 1590.0, "RPBE": 1342.0, "LDA": 1671.0}, {"member": "slip by [0 1 0] on (1 0 1)", "r2SCAN": 2039.0, "PBEsol": 2282.0, "RPBE": 1787.0, "LDA": 2380.0}], "agreement": {"margin": 5.0, "all methods": {"on_each_member's_sign": {"agree": 4, "disagree": 0}, "on_each_pair's_order": {"agree": 6, "disagree": 0}}, "PBEsol against r2SCAN": {"on_each_member's_sign": {"agree": 4, "disagree": 0}, "on_each_pair's_order": {"agree": 6, "disagree": 0}, "mean_difference": 80.2, "mean_absolute_difference_as_percent_of_the_mean_size": 5.6, "mean_absolute_difference_in_changes_between_members_as_percent_of_their_mean_size": 29.1}, "RPBE against r2SCAN": {"on_each_member's_sign": {"agree": 4, "disagree": 0}, "on_each_pair's_order": {"agree": 6, "disagree": 0}, "mean_difference": -219.0, "mean_absolute_difference_as_percent_of_the_mean_size": 14.1, "mean_absolute_difference_in_changes_between_members_as_percent_of_their_mean_size": 12.0}, "LDA against r2SCAN": {"on_each_member's_sign": {"agree": 4, "disagree": 0}, "on_each_pair's_order": {"agree": 6, "disagree": 0}, "mean_difference": 155.0, "mean_absolute_difference_as_percent_of_the_mean_size": 10.0, "mean_absolute_difference_in_changes_between_members_as_percent_of_their_mean_size": 31.2}}}, {"quantity": "the highest energy on the path that relaxes sideways, in mJ/m²", "methods_and_checks": ["r²SCAN relaxed a member in our DFT code, with plane waves and PAW, and any other functional is a single point on that structure, scaled to its own volume but for HSE06 and TASK. The energy of slip hasn't been checked against measurements."], "members": [{"member": "slip by 1/2[0 1 -1] on (0 1 1)", "r2SCAN": 1279.0, "PBEsol": 1350.0, "RPBE": 1084.0, "LDA": 1401.0, "r2SCAN in VASP": 1277.0}, {"member": "slip by 1/2[1 -1 0] on (0 0 1)", "r2SCAN": 1140.0, "PBEsol": 1147.0, "RPBE": 973.0, "LDA": 1206.0}, {"member": "slip by [0 1 0] on (1 0 1)", "r2SCAN": 1658.0, "PBEsol": 1804.0, "RPBE": 1455.0, "LDA": 1872.0}], "agreement": {"margin": 5.0, "all methods": {"on_each_member's_sign": {"agree": 3, "disagree": 0}, "on_each_pair's_order": {"agree": 3, "disagree": 0}}, "PBEsol against r2SCAN": {"on_each_member's_sign": {"agree": 3, "disagree": 0}, "on_each_pair's_order": {"agree": 3, "disagree": 0}, "mean_difference": 74.7, "mean_absolute_difference_as_percent_of_the_mean_size": 5.5, "mean_absolute_difference_in_changes_between_members_as_percent_of_their_mean_size": 26.8}, "RPBE against r2SCAN": {"on_each_member's_sign": {"agree": 3, "disagree": 0}, "on_each_pair's_order": {"agree": 3, "disagree": 0}, "mean_difference": -188.0, "mean_absolute_difference_as_percent_of_the_mean_size": 13.9, "mean_absolute_difference_in_changes_between_members_as_percent_of_their_mean_size": 6.9}, "LDA against r2SCAN": {"on_each_member's_sign": {"agree": 3, "disagree": 0}, "on_each_pair's_order": {"agree": 3, "disagree": 0}, "mean_difference": 134.0, "mean_absolute_difference_as_percent_of_the_mean_size": 9.9, "mean_absolute_difference_in_changes_between_members_as_percent_of_their_mean_size": 28.6}}}]}